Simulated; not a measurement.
{"series": "Adsorption of the hydrides of group 16 on hydroxylated anatase TiO₂(001), with 4.7 terminal OH per nm², beyond DFT", "what_changes": "the element", "about": "These values are gathered from the members' own records, and the series may have further members that aren't given here. A pair of members is compared in the methods that have both. The methods disagree on it if two put it in opposite orders, each by more than any stated margin, and it's otherwise too close to tell if one is within that margin. Signs are counted likewise. A percentage is null where the mean size is within the margin. Agreement between methods doesn't show that they're right.", "quantities": [{"quantity": "adsorption energy, in eV", "methods_and_checks": ["Plane-wave PAW DFT, with one adsorbate in a periodic slab's cell. A learned potential proposed the poses, r²SCAN+rVV10 relaxed the best, and the other functionals took its lowest structure, which they relaxed again on metals and left as it was elsewhere, so another form may be lower in them. Each value is for the lowest structure found in which the adsorbate stays whole, counted from the clean slab and the free adsorbate, and is negative for binding. A member that reacted in every start, or in effect in its lowest structure, is missing. Reactions weren't searched for and no barrier was calculated, so a member with no remark on a lower product may be only metastable too. Members can also differ in their cell, as each one's coverage shows, and unlike surfaces in their slab's thickness and in how fully they're ended. The methods beyond DFT are single points on r²SCAN+rVV10's structures. The RPA takes the whole slab and PBEsol's orbitals, and rSE adds renormalised single excitations. A CCSD(T)-corrected value is RPA+rSE's on the slab, or failing that r²SCAN+rVV10's, plus CCSD(T)'s difference from it on a capped cluster."], "members": [{"member": "H2O", "note": "0.8 per nm²; hydrogen-bonded; in r²SCAN+rVV10 its class is unchecked against measurements; in RPA+rSE its class is unchecked against measurements", "RPA+rSE": -0.67, "RPA": -0.54, "r²SCAN+rVV10": -0.71, "rev-vdW-DF2": -0.67, "RPBE-D3": -0.61, "HSE06-D3": -0.69, "ωB97M-V": -0.6}, {"member": "H2S", "note": "0.8 per nm²; hydrogen-bonded; in r²SCAN+rVV10 its class is unchecked against measurements; in RPA+rSE its class is unchecked against measurements", "RPA+rSE": -0.47, "RPA": -0.34, "r²SCAN+rVV10": -0.45, "rev-vdW-DF2": -0.43, "RPBE-D3": -0.46, "HSE06-D3": -0.49, "ωB97M-V": -0.38}], "agreement": {"margin": 0.05, "all methods": {"on_each_member's_sign": {"agree": 2, "disagree": 0}, "on_each_pair's_order": {"agree": 1, "disagree": 0}}, "RPA against RPA+rSE": {"on_each_member's_sign": {"agree": 2, "disagree": 0}, "on_each_pair's_order": {"agree": 1, "disagree": 0}, "mean_difference": 0.13, "mean_absolute_difference_as_percent_of_the_mean_size": 22.8, "mean_absolute_difference_in_changes_between_members_as_percent_of_their_mean_size": 0.0}, "r²SCAN+rVV10 against RPA+rSE": {"on_each_member's_sign": {"agree": 2, "disagree": 0}, "on_each_pair's_order": {"agree": 1, "disagree": 0}, "mean_difference": -0.01, "mean_absolute_difference_as_percent_of_the_mean_size": 5.3, "mean_absolute_difference_in_changes_between_members_as_percent_of_their_mean_size": 30.0}, "rev-vdW-DF2 against RPA+rSE": {"on_each_member's_sign": {"agree": 2, "disagree": 0}, "on_each_pair's_order": {"agree": 1, "disagree": 0}, "mean_difference": 0.02, "mean_absolute_difference_as_percent_of_the_mean_size": 3.5, "mean_absolute_difference_in_changes_between_members_as_percent_of_their_mean_size": 20.0}, "RPBE-D3 against RPA+rSE": {"on_each_member's_sign": {"agree": 2, "disagree": 0}, "on_each_pair's_order": {"agree": 1, "disagree": 0}, "mean_difference": 0.035, "mean_absolute_difference_as_percent_of_the_mean_size": 6.1, "mean_absolute_difference_in_changes_between_members_as_percent_of_their_mean_size": 25.0}, "HSE06-D3 against RPA+rSE": {"on_each_member's_sign": {"agree": 2, "disagree": 0}, "on_each_pair's_order": {"agree": 1, "disagree": 0}, "mean_difference": -0.02, "mean_absolute_difference_as_percent_of_the_mean_size": 3.5, "mean_absolute_difference_in_changes_between_members_as_percent_of_their_mean_size": 0.0}, "ωB97M-V against RPA+rSE": {"on_each_member's_sign": {"agree": 2, "disagree": 0}, "on_each_pair's_order": {"agree": 1, "disagree": 0}, "mean_difference": 0.08, "mean_absolute_difference_as_percent_of_the_mean_size": 14.0, "mean_absolute_difference_in_changes_between_members_as_percent_of_their_mean_size": 10.0}}}]}